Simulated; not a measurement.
{"material": "P4/nmm SnO(001) on Pnma CaMnO₃(010)", "family": "junctions of semiconductors and insulators", "design": {"substrate": "CaMnO3", "film": "SnO", "fit": 1}, "method": "One abrupt interface between two stoichiometric slabs in vacuum, at 0 K, with the film strained to the substrate. Indices are on the axes of each space group's standard setting. Each crystal was relaxed beforehand in r²SCAN+rVV10 in VASP. The learned potential PET-MAD ranked its faces and endings, and with D3 chose the arrangement, and but for magnetic metals and some other magnets set the film's thinning and inner displacements and each slab's far face, which DFT holds as they are. r²SCAN+rVV10 in our DFT code (PAW, 480 eV, dipole correction) relaxed up to 6 Å on each side of the interface, and the same atoms of each slab alone, for up to three pairs of endings. The values are those of the pair with the highest work of separation less the cost of its two cuts, which is the potential's less what the bare slabs gain in DFT. Band edges are those of the unstrained bulk crystals in HSE06, plus any spin–orbit shift from r²SCAN in VASP, lined up by the atoms' potentials in each slab's middle, and followed to the interface along any field there.", "check_against_measurements": {"summary": "The valence offsets were compared with published measurements on 103 pairs, whatever face was measured, and the conduction offsets on 40, many of them derived from measured gaps. They were 0.91 and 0.93 eV off (root mean square). Half of the valence offsets were within 0.38 eV, but 19 missed by over 1 eV, and the worst by 3.9 eV. Sorted afterwards, those with a face that is said to be made neutral by a partly filled plane, or with a warning of a field, did no better than predicting no change, and those with a gap of over 6 eV were about 1.2 eV off. The work and the dipole are unchecked. About a fifth of the library was added after this comparison: most of its magnets, ordered alloys and semimetals, every crystal of over 24 atoms, and those with Pr, Nd or a noble gas.", "properties": {"valence offset": {"bar": "missed, with a mean error in a change of 0.92 eV, against a bar of 0.35 and 1.76 for predicting no change", "least_change_taken_as_resolved": "0.95 eV"}, "conduction offset": {"bar": "missed, with a mean error in a change of 0.70 eV, against a bar of 0.35 and 1.42 for predicting no change", "least_change_taken_as_resolved": "0.95 eV"}}}, "warnings": ["Real CaMnO₃ has another antiferromagnetic order than this one.", "HSE06 can miss a magnet's gap by over 1 eV. It makes those of iron(III)'s and chromium(III)'s oxides too wide, and those of manganese(II)'s compounds too narrow.", "Nothing tests how far the two crystals would react in time, or whether this interface could be grown. Other faces, endings or oxygen contents can give very different values."], "caution": "Some of these results are doubtful; see the notes after them.", "substrate": {"formula": "CaMnO3", "space_group": "Pnma", "lattice_lengths_A": [5.281, 7.41, 5.243], "face": "(010)", "cells_in_the_ending": 1, "outer_planes_before_relaxing": "Mn₂O₂, O₂ at 0.5 Å, Ca₂O₂ at 2.1 Å", "on_the_relaxed_bare_face": "each element's outermost atom lies at a depth of 0.0 Å for O, 0.3 Å for Mn and 2.0 Å for Ca", "space_group_note": "The group is that without the spins. The cell was relaxed in a magnetic order of lower symmetry.", "hse06_gap_eV": 1.91, "r2scan_rvv10_gap_without_spin_orbit_coupling_eV": 1.12, "spin_orbit_coupling_included": false, "bare_ionisation_energy_eV": 8.33, "bare_electron_affinity_eV": 6.42}, "film": {"formula": "SnO", "space_group": "P4/nmm", "lattice_lengths_A": [3.797, 3.797, 4.771], "face": "(001)", "cells_in_the_ending": 1, "outer_planes_before_relaxing": "Sn, O₂ at 1.2 Å, Sn at 2.3 Å", "on_the_relaxed_bare_face": "each element's outermost atom lies at a depth of 0.0 Å for Sn and 1.2 Å for O", "note": "The lattice lengths are the unstrained crystal's, and the bare levels the strained film's.", "hse06_gap_eV": 0.24, "r2scan_rvv10_gap_without_spin_orbit_coupling_eV": -0.01, "spin_orbit_coupling_included": true, "bare_ionisation_energy_eV": 4.39, "bare_electron_affinity_eV": 4.15}, "fit": "2 cells of SnO(001) on 1 of CaMnO₃(010), with [1-10] along [001], in 27.7 Å² and 100 atoms; the film is strained by −1.7% and −2.4% in the plane and +1.6% along its normal", "values": {"valence_offset_eV": 1.56, "conduction_offset_eV": -0.11, "work_of_separation_J_per_m2": 0.9, "shortest_distance_across_A": 2.65, "interface_dipole_eV": -2.37, "alignment": "between types I and II, as the two conduction edges are nearly level"}, "standard_errors": {"work_of_separation_J_per_m2": 0.24, "valence_offset_eV": 0.28, "conduction_offset_eV": 0.28, "interface_dipole_eV": 1.41, "shortest_distance_across_A": 0.42}, "definitions": {"valence_offset_eV": "The film's valence edge less the substrate's.", "conduction_offset_eV": "The film's conduction edge less the substrate's.", "work_of_separation_J_per_m2": "The energy to part the interface into two relaxed slabs, with the film still strained.", "shortest_distance_across_A": "The shortest distance between an atom of the substrate and one of the film.", "interface_dipole_eV": "How far joining raises the film's levels against the substrate's, from where a common vacuum level puts them.", "standard_errors": "Rough allowances for tied endings, a field in a slab, charge in r²SCAN's bands or a semimetal's gap on the k-mesh. They aren't statistical, and leave out the method's own error."}, "search": ["the learned potential PET-MAD, with D3's dispersion, relaxed 32 placings of 2 pairs of endings, and has a work of separation of 0.48 J/m² for this one", "CaMnO₃ ends, before relaxing and in one cell of its face, in Mn₂O₂, O₂ at 0.5 Å, Ca₂O₂ at 2.1 Å", "SnO ends, before relaxing and in one cell of its face, in Sn, O₂ at 1.2 Å, Sn at 2.3 Å", "the potential has no spin, and was given Ge in place of Mn"], "other_endings": ["in the same DFT with CaMnO₃ ending in Ca₂O₂, Mn₂O₂ at 1.7 Å, O₂ at 2.1 Å, which ranks 1.04 J/m² behind: valence offset +0.99 eV, conduction offset −0.68 eV, dipole +0.44 eV and work of separation 0.42 J/m², with a bare ionisation energy of 4.95 eV for CaMnO₃ and Sn–Ca nearest across (its joined cell's furthest atom, of Ca, moved 0.19 Å; less sure, for a field in a slab, next to no gap in the joined cell and states deep in a bare slab's gap)", "another pair of endings ties with the first, in this ranking or in the potential's alone, so its values could have come first"], "bonding": "shortest distance across 2.65 Å (Sn–Mn, the film's atom first); contacts within 1.17 times their covalent radii and 0.7 Å of both atoms' shortest: Sn–Mn 7.2 per nm² at 2.65 Å", "magnetism": ["bulk CaMnO₃ is antiferromagnetic, with 2.7 µB on Mn, which came lowest from 4 collinear starts in VASP's r²SCAN before it was relaxed, by 2 meV for each magnetic atom; longer and non-collinear orders weren't tried, and the real crystal's may differ", "in our DFT code's spheres, which differ from VASP's, its magnetic atoms nearest the interface have 2.4 µB on Mn, against 2.4 µB on Mn at the bare face; inside the slab they have 2.4 µB on Mn", "CaMnO₃'s cells are counted as magnetic ones, and its slab's moments needn't cancel", "with spins started as in the bulk, the joined cell has 0.0 µB, and its parts 0.0"], "moments_of_the_structures_atoms_bohr_magnetons": [-0.0, -0.0, -0.04, -0.04, -0.05, -0.05, -2.43, -2.43, -0.03, -0.03, 0.0, 0.0, -0.0, -0.0, 0.04, 0.04, 2.44, 2.44, 0.04, 0.04, -0.0, -0.0, 0.0, 0.0, -0.05, -0.05, -2.44, -2.44, -0.05, -0.05, 0.0, 0.0, 0.0, 0.0, 0.05, 0.05, 2.44, 2.44, 0.05, 0.05, -0.0, -0.0, -0.0, -0.0, -0.05, -0.05, -2.42, -2.42, -0.04, -0.04, 0.0, 0.0, 0.01, 0.01, 0.11, 0.11, 2.41, 2.41, 0.06, 0.06, -0.0, 0.0, 0.0, 0.0, 0.0, 0.0, 0.0, 0.0, 0.0, 0.0, 0.0, 0.0, -0.0, -0.0, -0.0, -0.0, -0.0, -0.01, -0.01, -0.01, -0.0, 0.0, 0.0, 0.0, 0.0, 0.0, 0.0, 0.0, 0.0, 0.0, 0.0, 0.0, -0.0, -0.0, -0.0, -0.0, -0.0, -0.01, -0.01, -0.01], "structure": {"cell_A": [[5.243, 0.0, 0.0], [0.0, 5.281, 0.0], [0.0, 0.0, 60.48]], "symbols": "Ca Ca O O O O Mn Mn O O Ca Ca O O O O Mn Mn O O Ca Ca O O O O Mn Mn O O Ca Ca O O O O Mn Mn O O Ca Ca O O O O Mn Mn O O Ca Ca O O O O Mn Mn O O Sn O O Sn Sn O O Sn Sn O O Sn Sn O O Sn Sn O O Sn Sn O O Sn Sn O O Sn Sn O O Sn Sn O O Sn Sn O O Sn", "substrate_atoms": 60, "positions_from_the_learned_potential_A": [[2.57, 5.1, 7.71], [0.06, 2.46, 7.72], [2.39, 2.7, 7.56], [0.23, 0.06, 7.56], [3.72, 1.11, 9.22], [4.14, 3.76, 9.21], [2.63, 2.64, 9.4], [5.24, 5.28, 9.4], [1.52, 4.17, 9.66], [1.1, 1.53, 9.67], [2.59, 0.19, 11.3], [0.03, 2.83, 11.3], [2.96, 2.58, 11.29], [4.91, 5.22, 11.29], [1.1, 1.53, 12.89], [1.52, 4.17, 12.89], [0.0, 0.0, 13.15], [2.62, 2.64, 13.15], [4.14, 3.75, 13.42], [3.72, 1.11, 13.42], [2.66, 5.07, 15.01], [5.2, 2.43, 15.01], [2.27, 2.69, 15.01], [0.35, 0.05, 15.01], [3.72, 1.11, 16.6], [4.14, 3.75, 16.6], [2.62, 2.64, 16.86], [0.0, 0.0, 16.86], [1.52, 4.17, 17.12], [1.1, 1.53, 17.12], [2.58, 0.21, 18.71], [0.04, 2.85, 18.71], [2.97, 2.59, 18.71], [4.89, 5.23, 18.71], [1.1, 1.53, 20.3], [1.52, 4.17, 20.3], [0.0, 0.0, 20.56], [2.62, 2.64, 20.56], [4.14, 3.75, 20.82], [3.72, 1.11, 20.82], [2.66, 5.07, 22.42], [5.2, 2.43, 22.42], [2.27, 2.69, 22.42], [0.35, 0.05, 22.42], [3.75, 1.12, 24.0], [4.12, 3.76, 24.0], [2.62, 2.62, 24.27], [5.24, 5.26, 24.27], [1.5, 4.12, 24.55], [1.12, 1.48, 24.55], [2.56, 0.14, 26.21], [0.07, 2.78, 26.21], [2.99, 2.56, 26.13], [4.88, 5.2, 26.13], [1.16, 1.42, 27.76], [1.46, 4.06, 27.76], [5.18, 0.02, 27.95], [2.68, 2.66, 27.95], [4.17, 3.76, 28.29], [3.7, 1.11, 28.3], [0.04, 2.68, 52.92], [3.97, 4.0, 51.73], [3.97, 1.36, 51.74], [2.66, 2.68, 50.56], [0.04, 2.67, 47.97], [3.97, 3.99, 46.79], [3.97, 1.35, 46.79], [2.66, 2.67, 45.62], [0.04, 2.67, 43.12], [3.97, 3.99, 41.95], [3.97, 1.35, 41.95], [2.66, 2.67, 40.77], [0.04, 2.67, 38.28], [3.97, 3.99, 37.1], [3.97, 1.35, 37.1], [2.66, 2.67, 35.93], [0.0, 2.68, 33.2], [3.96, 4.0, 31.94], [3.97, 1.36, 31.94], [2.62, 2.68, 30.85], [2.66, 0.04, 52.92], [1.35, 1.36, 51.73], [1.35, 4.0, 51.74], [0.04, 0.04, 50.56], [2.66, 0.03, 47.97], [1.35, 1.35, 46.79], [1.35, 3.99, 46.79], [0.04, 0.03, 45.62], [2.66, 0.03, 43.12], [1.35, 1.35, 41.95], [1.35, 3.99, 41.95], [0.04, 0.03, 40.77], [2.66, 0.03, 38.28], [1.35, 1.35, 37.1], [1.35, 3.99, 37.1], [0.04, 0.03, 35.93], [2.69, 0.04, 33.2], [1.35, 1.36, 32.09], [1.34, 4.0, 32.09], [0.08, 0.04, 30.85]], "relaxed_positions_A": [[2.57, 5.1, 7.71], [0.06, 2.46, 7.72], [2.39, 2.7, 7.56], [0.23, 0.06, 7.56], [3.72, 1.11, 9.22], [4.14, 3.76, 9.21], [2.63, 2.64, 9.4], [5.24, 5.28, 9.4], [1.52, 4.17, 9.66], [1.1, 1.53, 9.67], [2.59, 0.19, 11.3], [0.03, 2.83, 11.3], [2.96, 2.58, 11.29], [4.91, 5.22, 11.29], [1.1, 1.53, 12.89], [1.52, 4.17, 12.89], [0.0, 0.0, 13.15], [2.62, 2.64, 13.15], [4.14, 3.75, 13.42], [3.72, 1.11, 13.42], [2.66, 5.07, 15.01], [5.2, 2.43, 15.01], [2.27, 2.69, 15.01], [0.35, 0.05, 15.01], [3.72, 1.11, 16.6], [4.14, 3.75, 16.6], [2.62, 2.64, 16.86], [0.0, 0.0, 16.86], [1.52, 4.17, 17.12], [1.1, 1.53, 17.12], [2.58, 0.21, 18.71], [0.04, 2.85, 18.71], [2.97, 2.59, 18.71], [4.89, 5.23, 18.71], [1.1, 1.53, 20.3], [1.52, 4.17, 20.3], [0.0, 0.0, 20.56], [2.62, 2.64, 20.56], [4.14, 3.75, 20.82], [3.72, 1.11, 20.82], [2.66, 5.07, 22.42], [5.2, 2.43, 22.42], [2.27, 2.69, 22.42], [0.35, 0.05, 22.42], [3.72, 1.11, 23.98], [4.14, 3.75, 23.98], [2.62, 2.63, 24.25], [5.24, 5.27, 24.25], [1.52, 4.16, 24.54], [1.1, 1.52, 24.54], [2.55, 0.19, 26.17], [0.07, 2.83, 26.17], [3.01, 2.57, 26.09], [4.85, 5.21, 26.09], [1.14, 1.46, 27.7], [1.48, 4.1, 27.7], [5.2, 0.04, 27.89], [2.67, 2.69, 27.89], [4.16, 3.73, 28.25], [3.71, 1.09, 28.25], [0.01, 2.72, 52.38], [3.94, 4.04, 51.19], [3.94, 1.4, 51.19], [2.63, 2.72, 50.01], [0.01, 2.71, 47.42], [3.94, 4.03, 46.24], [3.94, 1.39, 46.25], [2.63, 2.71, 45.07], [0.01, 2.71, 42.58], [3.94, 4.03, 41.4], [3.94, 1.39, 41.4], [2.63, 2.71, 40.22], [0.01, 2.71, 37.73], [3.94, 4.03, 36.55], [3.94, 1.39, 36.55], [2.63, 2.71, 35.38], [-0.01, 2.72, 32.87], [3.93, 4.05, 31.64], [3.95, 1.4, 31.64], [2.61, 2.71, 30.54], [2.64, 0.08, 52.38], [1.32, 1.4, 51.19], [1.32, 4.04, 51.19], [0.01, 0.08, 50.01], [2.63, 0.07, 47.42], [1.32, 1.39, 46.24], [1.32, 4.03, 46.25], [0.01, 0.07, 45.07], [2.63, 0.07, 42.58], [1.32, 1.39, 41.4], [1.32, 4.03, 41.4], [0.01, 0.07, 40.22], [2.63, 0.07, 37.73], [1.32, 1.39, 36.55], [1.32, 4.03, 36.55], [0.01, 0.07, 35.38], [2.65, 0.08, 32.88], [1.32, 1.39, 31.77], [1.32, 4.03, 31.77], [0.04, 0.07, 30.54]], "largest_force_eV_per_A": 0.089}, "notes_on_the_results": {"warnings": ["Alone, the slab of CaMnO₃ has states deep in its gap, as a face that isn't fully reconstructed does. Its bare levels, the dipole and the work may therefore be far from a real surface's, and so may the line-up where the crystals hardly bond.", "r²SCAN all but closes SnO's gap, so its edges are less sure."]}, "run_times": ["structure search with the learned potential PET-MAD and D3 (100 atoms): 242 s on 16 vCPUs (AMD EPYC).", "r²SCAN+rVV10 potentials and edges of a bulk crystal in our DFT code, 2 runs (4 to 20 atoms): 7 to 11 s each on 16 vCPUs (AMD EPYC, Intel Xeon).", "HSE06 band edges of a bulk crystal in our DFT code, 2 runs (4 to 20 atoms): 8 to 27 s each on 16 vCPUs (AMD EPYC).", "r²SCAN+rVV10 relaxation of a slab in our DFT code, 5 runs (40 to 100 atoms): 84 to 2,651 s each on 16 vCPUs (AMD EPYC).", "r²SCAN+rVV10 single point of a slab in our DFT code, 5 runs (40 to 100 atoms): 24 to 255 s each on 16 vCPUs (AMD EPYC)."]}